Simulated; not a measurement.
{"formula": "YNiIrGe2", "space_group": "P4/nmm", "property": "plasma frequency and Fermi velocity", "method": {"name": "r²SCAN", "program": "The DFT code and BoltzTraP2 26.3.1", "known_error": "In our tests on 28 metals, its plasma frequencies missed the measured ones by 13% in the median and were mostly too high, most of all in the magnets Fe and FeSn, at 1.7 and 2.6 times the measured."}, "notes": ["BoltzTraP2 interpolated the bands from 780 irreducible k-points. The sums over the Fermi surface are at 300 K, without spin–orbit coupling. The plasma frequency is Drude's, unscreened. All electrons are taken to have one mean free path λ, which isn't calculated. Correlations that make electrons heavier are left out."], "structure": {"origin_choice": 2, "cell": {"a": 4.119, "c": 9.731}, "sites": [["Y", "2c", 0.25, 0.25, 0.2578], ["Ni", "2c", 0.25, 0.25, 0.6207], ["Ir", "2a", 0.75, 0.25, 0], ["Ge", "2b", 0.75, 0.25, 0.5], ["Ge", "2c", 0.25, 0.25, 0.8583]], "relaxed_in": "r²SCAN", "starting_structure": "a guess, made by putting other elements into another crystal's structure, and relaxing or resizing it with learned potentials"}, "values": {"plasma_frequency_eV": 4.14, "rms_fermi_velocity_1e5_m_per_s": 5.72, "resistivity_times_mean_free_path_1e-16_ohm_m2": 17.0, "lowest_plasma_frequency_eV": 2.69, "highest_plasma_frequency_eV": 4.7, "resistivity_times_mean_free_path_along_best_axis_1e-16_ohm_m2": 13.3, "resistivity_times_mean_free_path_along_worst_axis_1e-16_ohm_m2": 39.7}, "ground_state": {"method": "r²SCAN", "program": "dft", "energy_above_hull_meV_per_atom": 0, "magnetic_order": "none"}, "notes_on_the_results": {"notes": ["The plasma frequency is 4.70 eV in the ab plane and 2.69 along c, with a root mean square of 4.14. On their own k-mesh, these sums have 0.33 states per eV and atom at the Fermi level.", "The resistivity times λ is 13.3 × 10⁻¹⁶ Ω m² in the ab plane and 39.7 along c, with a harmonic mean of 17.0."]}, "run_times": {"this_property": ["r²SCAN single point with band energies (10 atoms, 256 k-points, bands at 56 k-points): 18 s on 4 vCPUs (AMD EPYC).", "r²SCAN single point with band energies, 6 runs (10 atoms, 256 k-points): from 9 s (bands at 126 k-points) to 21 s (bands at 780 k-points) on 16 vCPUs (AMD EPYC), summing to 1.7 min.", "BoltzTraP2, band interpolation and Boltzmann transport, 4 runs (10 atoms, 5 bands): from 4 s (56 irreducible k-points) to 7 s (780 irreducible k-points) on 4 vCPUs (AMD EPYC), summing to 20 s.", "Together these used 29 vCPU-minutes."]}}